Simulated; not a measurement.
{"film": "amorphous In–Mg oxide (In:Mg = 5:1)", "defect": "an oxygen vacancy", "series": "Oxygen vacancies in amorphous In–Mg oxide (In:Mg = 5:1), from site to site", "method": "Plane-wave PAW DFT in our DFT code, at the one k-point (¼, ¼, ¼) and at the film's own fixed lattice. r²SCAN found the structures, with the middle of a smooth cutoff at 330 eV in the searches and then at 540 eV. HSE06, DD-PBE0 and HISS are single points at those structures, at 510 eV. DD-PBE0 has 1/ε∞ = 0.254 of exact exchange, by the film's calculated ε∞, and HISS is a double range-separated hybrid. An even number of electrons was relaxed without spin, and then tested for a lower magnetic state in r²SCAN, but in the hybrids only at saddles with a narrow gap. \"HSE06, relaxed\" is no single point, but has each structure converged again in HSE06. At each charge DFT relaxed starting structures about the site, and for a full shell that stayed there a learned potential proposed more. The lowest form at the site was taken, which needn't be the lowest in the cell. Where hops were searched, it then settled, step by step, into any lower minimum that it reaches with its electrons kept, either over less than 0.2 eV or, if that minimum is no hop away, by a way no higher than its lowest hop. Values are for the settled form unless they say otherwise. A vacancy lies at that O site of the perfect film which is left over when all O are matched to those by the least movement, so it can move while trapped electrons stay on some of the same metals. An ionised one often settles at another site, and its main level then includes that move. Annealing, which wasn't done, would let an ionised one find lower sites and the glass close up further about it, and so raise its levels. Where no other start held two electrons, some moved metals or an O by 1 to 3 Å to make room for them, and how fast such a form arises is unknown. A hop moves an O or H by over 1.5 Å to another site, or changes what an H is bonded to. It keeps any trapped electrons at every minimum and saddle on its way, and in r²SCAN has a barrier back of at least 0.15 eV. Its barrier is r²SCAN's highest saddle over the start, with no zero-point energy or correction for images. Where it has several, those within 0.1 eV of that one were tested too, and some lower ones, as where its prefactor is large. Its rate adds the waiting time over any of them that lengthens the wait by a quarter or more in some method. An untested one may still be the slowest. A rate is along that one way, and counts no time in any minimum but the start. A hop's end may fall further. A single hop may be undone, so these aren't the activation energies of diffusion. Climbing-image nudged elastic bands (NEBs) ran towards the likeliest neighbouring minima. A saddle was sought at each hump, and any that converged was relaxed down both sides, until saddles, or NEBs with no hump, joined the two ends, or a few rounds had run. The lowest hops found are given, with each sort of end in turn. Rates are from harmonic transition-state theory with quantum modes and no thermal expansion, times Skodje and Truhlar's tunnelling factor for a parabolic barrier. A prefactor is one saddle's rate divided by exp(−barrier/kT), so it includes the zero-point energy, which the barrier leaves out. Every method's rate has r²SCAN's prefactor, in which any other mode within 15 cm⁻¹ of zero counts as 15. The modes are the whole cell's, at the lower cutoff. Structures and charges are r²SCAN's. A metal counts as bonded to O and to H within 2.65 and 2.45 Å for In and 2.65 and 2.45 Å for Mg. A bond to O is broken or made if it passes that by 0.15 Å on both sides. Coordinates are in Å from the O, the vacant site, the H or the middle of two H.", "film's_making": "The film is modelled by 6 cubic and periodic cells of 145 atoms, with no surface and no hydrogen of their own. They're fully oxidised (In at +3, Mg at +2), so no cation dopes them, and they have no carriers. A learned potential cooled each from a melt, at 30 K/ps from 1,900 to 700 K, at no pressure. Its cations began mixed at random, and cells so small can't show whether they would separate. 2 more of this film's cells were dropped for beginning to crystallise. r²SCAN relaxed the cells to zero pressure, though a cube keeps a shear stress, mostly of 1 to 2 GPa, and aged them: it put a vacancy (neutral, and +2) or a proton at each O, or a hydride beside each metal atom, relaxed, undid that and relaxed again, and kept forms that were over 0.04 eV lower with no O–O or metal–metal bond. A wider search can still find lower ones. A sputtered or ALD film isn't made so, and its structure may differ.", "known_errors": "A random sample of defects was repeated, across some tens of amorphous oxides of In or Sn with various other cations. At the same structures, 55 r²SCAN barriers differed in VASP by 0.04 eV (root mean square; 5% of their mean). Against the RPA at the same structures, 227 barriers differed by 14% of their mean in r²SCAN, 8% in HSE06, 7% in DD-PBE0 and 18% in HISS (root mean squares). On average r²SCAN's were 7% lower, and HISS's 7% higher. The following tests are of the same methods in amorphous In–Ga–Zn oxides, and not in this film. At 34 sites r²SCAN's search was repeated with twice the effort and another seed. Of their 50 lowest barriers, 37 stayed within 0.05 eV. The rest moved by a median of 24%, and three several-fold, mostly as the defect began in another form. At the full cutoff and with opposite finite differences, 12 hops' r²SCAN prefactors moved by 0.08 of a decade (root mean square; 20%), but the harmonic approximation itself wasn't tested. Converged again in cells eight times as large, in r²SCAN at the lower cutoff, 61 barriers moved by 0.10 eV (root mean square; 12% of their mean), and most where the defect rearranges the film widely. Nine more had saddles whose filled level lay over r²SCAN's conduction edge or within 0.3 eV of it, and at least four of those ionised. Even with their electrons kept at the defect, the nine fell by 25% on average (17% in HSE06 at those structures), and two by over 75%. ", "lab_check": "Nothing that this method gives for defects in this film has been checked against measurements. Against six measured amorphous oxides with Sn or Mg, HSE06's gaps were on average 31% too narrow, and HISS's and DD-PBE0's 12 and 15% off (root mean squares). What follows is of the same method in oxides of In, Ga and Zn alone. We found no measured barrier or rate that is known to be this defect's, so these values are unchecked. Models of films' anneals and transistors' drift that were built on like calculations have missed their tests against measurements.", "cell": {"atoms": "In50 Mg10 O85", "side_Å": 12.34, "film's_density_g/cm³": 6.47}, "site": "cell 4, site 100 (In3), an O that was chosen at random, apart from its cell's others", "charges": [{"charge": "+2", "start": {"vacant_O_site_in_the_perfect_film": {"its_metals_(and_how_many_O_each_has)": "In at 2.09 Å (5 O), In at 2.13 Å (5 O), In at 2.16 Å (5 O)", "Bader_charge_e": -1.27, "electron's_potential_energy_over_the_mean_at_O_eV": -0.16}}, "search": "12 relaxations at neighbouring places, 19 NEBs and 19 saddles", "hops": [{"hop": "the vacancy moves", "saddles_on_the_way": 1, "film's_change": {"furthest_move": "O by 2.20 Å", "move_over_0.5_Å": "6 O", "bonds_broken": "6 In–O and 1 Mg–O", "bonds_made": "8 In–O and 1 Mg–O"}, "saddle": {"its_unstable_mode_moves_most": "O", "moving_O's_metals": "In at 2.09 Å (5 O), In at 2.21 Å (5 O), In at 2.26 Å (5 O)", "atoms_within_3.5_Å_of_the_moving_O_xyz": "O 0.00 0.00 0.00; In 1.02 1.03 1.50; In -0.57 -2.02 0.69; In 0.90 0.79 -1.92; O 2.10 1.77 -0.42; O -0.24 -0.78 -2.75; O 1.13 -2.11 1.83; O -2.78 0.81 0.99; In -2.41 1.58 -1.06; O -2.22 -2.10 -0.61; O -1.95 -1.62 2.24; O -0.67 2.12 -2.54; O 0.12 0.27 3.39", "imaginary_wavenumber_cm⁻¹": 49}, "end": {"metals_about_the_emptied_site": "In3Mg"}, "end_over_the_start_eV": {"r²SCAN": -0.96, "HSE06": -0.98, "DD-PBE0": -0.98, "HISS": -1.04, "HSE06, relaxed": -0.98}, "barrier_eV": {"r²SCAN": 0.24, "HSE06": 0.19, "DD-PBE0": 0.19, "HISS": 0.15, "HSE06, relaxed": 0.2}, "barrier's_range_across_methods": {"eV": 0.1, "percent_of_their_mean": 50}, "zero-point_change_eV": 0.02, "rates": {"100 °C": {"prefactor_THz": 0.51, "log10_of_the_rate_per_second": {"r²SCAN": 8.4, "HSE06": 9.1, "DD-PBE0": 9.1, "HISS": 9.7, "HSE06, relaxed": 9.0}, "range_in_decades": 1.3}, "250 °C": {"prefactor_THz": 0.55, "log10_of_the_rate_per_second": {"r²SCAN": 9.4, "HSE06": 9.9, "DD-PBE0": 9.9, "HISS": 10.3, "HSE06, relaxed": 9.8}, "range_in_decades": 0.9}, "400 °C": {"prefactor_THz": 0.57, "log10_of_the_rate_per_second": {"r²SCAN": 9.9, "HSE06": 10.3, "DD-PBE0": 10.3, "HISS": 10.7, "HSE06, relaxed": 10.2}, "range_in_decades": 0.7}}}, {"hop": "the vacancy moves", "saddles_on_the_way": 2, "film's_change": {"furthest_move": "O by 2.26 Å", "move_over_0.5_Å": "6 O", "bonds_broken": "6 In–O and 1 Mg–O", "bonds_made": "7 In–O and 1 Mg–O"}, "saddle": {"its_unstable_mode_moves_most": "O", "moving_O's_metals": "In at 2.06 Å (5 O), In at 2.07 Å (5 O)", "atoms_within_3.5_Å_of_the_moving_O_xyz": "O 0.00 0.00 0.00; In 0.23 -0.71 1.92; In -0.04 -0.94 -1.84; In -0.99 2.52 1.05; O -0.13 1.38 2.56; O -1.49 0.59 -2.46; O 0.14 -3.01 -0.61; In 1.96 2.53 -0.68; O -0.07 3.21 -0.75; O 2.21 -0.74 2.39; In -3.20 0.13 -0.94; O -2.62 2.09 -0.39; O 2.56 1.95 1.19; In 3.37 -0.28 0.66", "imaginary_wavenumber_cm⁻¹": 78}, "end": {"metals_about_the_emptied_site": "In4"}, "end_over_the_start_eV": {"r²SCAN": 0.39, "HSE06": 0.36, "DD-PBE0": 0.36, "HISS": 0.36, "HSE06, relaxed": 0.37}, "barrier_eV": {"r²SCAN": 0.67, "HSE06": 0.7, "DD-PBE0": 0.7, "HISS": 0.77, "HSE06, relaxed": 0.71}, "barrier's_range_across_methods": {"eV": 0.1, "percent_of_their_mean": 15}, "zero-point_change_eV": -0.01, "rates": {"100 °C": {"prefactor_THz": 0.63, "log10_of_the_rate_per_second": {"r²SCAN": 2.8, "HSE06": 2.3, "DD-PBE0": 2.3, "HISS": 1.4, "HSE06, relaxed": 2.2}, "range_in_decades": 1.4}, "250 °C": {"prefactor_THz": 0.61, "log10_of_the_rate_per_second": {"r²SCAN": 5.3, "HSE06": 5.0, "DD-PBE0": 5.0, "HISS": 4.3, "HSE06, relaxed": 5.0}, "range_in_decades": 1.0}, "400 °C": {"prefactor_THz": 0.6, "log10_of_the_rate_per_second": {"r²SCAN": 6.8, "HSE06": 6.5, "DD-PBE0": 6.5, "HISS": 6.0, "HSE06, relaxed": 6.5}, "range_in_decades": 0.8}}}, {"hop": "the vacancy moves", "saddles_on_the_way": 2, "film's_change": {"furthest_move": "O by 2.54 Å", "move_over_0.5_Å": "6 O and 1 In", "bonds_broken": "7 In–O and 1 Mg–O", "bonds_made": "8 In–O and 1 Mg–O"}, "saddle": {"its_unstable_mode_moves_most": "O", "moving_O's_metals": "In at 2.11 Å (5 O), In at 2.13 Å (5 O)", "atoms_within_3.5_Å_of_the_moving_O_xyz": "O 0.00 0.00 0.00; In -0.12 -0.25 2.09; In -0.48 0.87 -1.88; In -1.73 -2.15 -0.02; O -0.13 -2.44 1.38; In 2.79 0.12 0.83; O -2.53 1.01 -1.53; In 1.31 -2.88 -0.18; O -0.35 -2.79 -1.50; In -3.04 1.05 0.43; O -0.05 2.94 -1.42; O 1.89 -0.47 2.71", "imaginary_wavenumber_cm⁻¹": 126}, "end": {"metals_about_the_emptied_site": "In3"}, "end_over_the_start_eV": {"r²SCAN": -0.36, "HSE06": -0.38, "DD-PBE0": -0.39, "HISS": -0.49, "HSE06, relaxed": -0.37}, "barrier_eV": {"r²SCAN": 0.71, "HSE06": 0.77, "DD-PBE0": 0.77, "HISS": 0.85, "HSE06, relaxed": 0.78}, "barrier's_range_across_methods": {"eV": 0.14, "percent_of_their_mean": 18}, "zero-point_change_eV": -0.04, "rates": {"100 °C": {"prefactor_THz": 20.0, "log10_of_the_rate_per_second": {"r²SCAN": 3.7, "HSE06": 2.9, "DD-PBE0": 2.9, "HISS": 1.8, "HSE06, relaxed": 2.7}, "range_in_decades": 1.9}, "250 °C": {"prefactor_THz": 18.0, "log10_of_the_rate_per_second": {"r²SCAN": 6.4, "HSE06": 5.8, "DD-PBE0": 5.8, "HISS": 5.1, "HSE06, relaxed": 5.7}, "range_in_decades": 1.3}, "400 °C": {"prefactor_THz": 18.0, "log10_of_the_rate_per_second": {"r²SCAN": 7.9, "HSE06": 7.5, "DD-PBE0": 7.5, "HISS": 6.9, "HSE06, relaxed": 7.4}, "range_in_decades": 1.0}}}]}, {"charge": "0", "start": {"vacant_O_site_in_the_perfect_film": {"its_metals_(and_how_many_O_each_has)": "In at 2.09 Å (5 O), In at 2.13 Å (5 O), In at 2.16 Å (5 O)", "Bader_charge_e": -1.27, "electron's_potential_energy_over_the_mean_at_O_eV": -0.16}, "trapped_electrons": {"of_the_highest_filled_level": "In with 4 O has 23% (and gains 0.69 e), In with 4 O has 8% (and gains 0.23 e)", "closest_of_those_metals": "In–In at 3.17 Å, against 3.49 in the perfect film"}}, "search": "13 relaxations at neighbouring places, 15 NEBs and 17 saddles", "ionising": "It can give electrons to the conduction band. In r²SCAN the lowest such way found has its top 0.12 eV over the start. That is only an upper bound, and has no rate, since the band lies well over its true edge at this k-point. That way is lower than any hop that was found at this charge, so in r²SCAN it would probably ionise first.", "hops": [{"hop": "the vacancy moves", "saddles_on_the_way": 3, "film's_change": {"furthest_move": "O by 3.76 Å", "move_over_0.5_Å": "3 O and 1 In", "bonds_broken": "6 In–O and 1 Mg–O", "bonds_made": "4 In–O"}, "saddle": {"its_unstable_mode_moves_most": "O", "moving_O's_metals": "In at 2.02 Å (4 O), In at 2.18 Å (5 O), In at 2.35 Å (5 O), In at 2.39 Å (6 O)", "atoms_within_3.5_Å_of_the_moving_O_xyz": "O 0.00 0.00 0.00; In 1.73 0.96 0.40; In -1.24 -0.08 1.79; In -1.53 0.79 -1.60; In 0.11 -2.37 -0.25; O -2.53 0.23 0.19; O -1.39 -2.17 1.33; O 1.64 -1.75 -1.72; O 1.66 -2.39 1.13; O -1.59 -2.28 -1.54; O 1.25 2.77 1.28; O 2.68 1.33 -1.44; In 1.45 0.29 -2.99; O -0.90 1.65 2.91", "imaginary_wavenumber_cm⁻¹": 106}, "end": {"trapped_electrons": {"of_the_highest_filled_level": "In with 4 O has 21% (and gains 0.68 e), In with 4 O has 12% (and gains 0.34 e)", "closest_of_those_metals": "In–In at 2.94 Å, against 3.43 in the perfect film"}, "metals_about_the_emptied_site": "In3Mg"}, "end_over_the_start_eV": {"r²SCAN": 0.34, "HSE06": 0.26, "DD-PBE0": 0.25, "HISS": 0.11, "HSE06, relaxed": 0.27}, "barrier_eV": {"r²SCAN": 1.25, "HSE06": 1.3, "DD-PBE0": 1.35, "HISS": 1.5}, "barrier's_range_across_methods": {"eV": 0.25, "percent_of_their_mean": 19}, "zero-point_change_eV": -0.01, "rates": {"100 °C": {"prefactor_THz": 27.0, "log10_of_the_rate_per_second": {"DD-PBE0": -4.8}}, "250 °C": {"prefactor_THz": 27.0, "log10_of_the_rate_per_second": {"DD-PBE0": 0.4}}, "400 °C": {"prefactor_THz": 28.0, "log10_of_the_rate_per_second": {"DD-PBE0": 3.3}}}, "notes": ["At the saddle, in relaxed HSE06, the electrons lie in the conduction band, so there is no value.", "At the saddle, in r²SCAN, HSE06 and HISS, the highest filled level lies over the conduction edge or within 0.3 eV of it, so in a larger cell the band may take its electrons.", "At the saddle, the program warns of gap_may_close in HSE06, DD-PBE0 and relaxed HSE06."]}, {"hop": "the vacancy moves", "saddles_on_the_way": 2, "film's_change": {"furthest_move": "O by 2.17 Å", "move_over_0.5_Å": "1 O and 2 In", "bonds_broken": "3 In–O", "bonds_made": "3 In–O"}, "saddle": {"its_unstable_mode_moves_most": "O", "moving_O's_metals": "In at 2.05 Å (4 O), In at 2.22 Å (5 O), In at 2.26 Å (6 O)", "atoms_within_3.5_Å_of_the_moving_O_xyz": "O 0.00 0.00 0.00; In -1.65 -1.17 -0.30; In 0.75 1.40 1.56; In 0.38 1.40 -1.74; O 1.74 2.05 -0.20; In 1.89 -1.80 -1.40; O 1.17 -0.36 -2.78; O 2.94 -1.14 0.34; In -2.55 1.97 0.16; O -1.85 -2.08 1.68; O -1.50 0.88 -2.78; In 2.04 -1.60 2.26", "imaginary_wavenumber_cm⁻¹": 146}, "end": {"trapped_electrons": {"of_the_highest_filled_level": "In with 3 O has 22% (and gains 0.71 e), In with 4 O has 8% (and gains 0.29 e)", "closest_of_those_metals": "In–In at 3.04 Å, against 3.38 in the perfect film"}, "metals_about_the_emptied_site": "In4"}, "end_over_the_start_eV": {"r²SCAN": 0.42, "HSE06": 0.44, "DD-PBE0": 0.43, "HISS": 0.45, "HSE06, relaxed": 0.44}, "barrier_eV": {"r²SCAN": 1.27, "HSE06": 1.38, "DD-PBE0": 1.44, "HISS": 1.64, "HSE06, relaxed": 1.38}, "barrier's_range_across_methods": {"eV": 0.37, "percent_of_their_mean": 26}, "zero-point_change_eV": -0.02, "rates": {"100 °C": {"prefactor_THz": 41.0, "log10_of_the_rate_per_second": {"DD-PBE0": -5.9}}, "250 °C": {"prefactor_THz": 39.0, "log10_of_the_rate_per_second": {"DD-PBE0": -0.3}}, "400 °C": {"prefactor_THz": 38.0, "log10_of_the_rate_per_second": {"DD-PBE0": 2.8}}}, "notes": ["At the saddle, in r²SCAN, HSE06, HISS and relaxed HSE06, the highest filled level lies over the conduction edge or within 0.3 eV of it, so in a larger cell the band may take its electrons.", "At the saddle, in HISS, two electrons are unpaired, though the structure was found without spin.", "At the saddle, the program warns of gap_may_close in relaxed HSE06."]}], "notes": ["The search went on past any minimum in which its electrons stayed on the same two metals, or in the same lone pair of a Sn, Sb or Ge, and counted that as its own site.", "At the start, in r²SCAN, the highest filled level lies over the conduction edge or within 0.3 eV of it, so in a larger cell the band may take its electrons."]}], "note_on_the_runs": "A run of rough relaxations has up to four, with the time of all and the steps of the longest.", "run_times": ["rough r²SCAN relaxations of a search, in our DFT code, 7 runs (144 atoms): 84 to 998 s each on 4 vCPUs (AMD EPYC, Intel Xeon).", "rough r²SCAN bands, with their saddles and descents, in our DFT code, 34 runs (144 atoms): 157 to 3,666 s each on 4 vCPUs (AMD EPYC, Intel Xeon).", "r²SCAN saddle search and single point, in our DFT code, 6 runs (144 atoms): 184 to 515 s each on 8 vCPUs (AMD EPYC, Intel Xeon).", "single points in HSE06, DD-PBE0, HISS, with the search for lower states, in our DFT code, 7 runs (144 atoms): 569 to 1,730 s each on 16 vCPUs (AMD EPYC, Intel Xeon).", "HSE06 saddle search and single point, in our DFT code, 4 runs (144 atoms): 673 to 1,065 s each on 16 vCPUs (AMD EPYC, Intel Xeon).", "r²SCAN relaxation and single point, in our DFT code, 5 runs (144 atoms): 135 to 302 s each on 8 vCPUs (AMD EPYC, Intel Xeon).", "HSE06 relaxation and single point, in our DFT code, 4 runs (144 atoms): 753 to 957 s each on 16 vCPUs (Intel Xeon).", "the whole cell's rough r²SCAN force constants, by finite differences, in our DFT code, 7 runs (144 atoms): 121 to 147 s each on one H100.", "single points in HSE06, DD-PBE0, HISS, with the search for lower states, in our DFT code, 2 runs (144 atoms): 45 to 113 s each on one H100.", "HSE06 saddle search and single point, in our DFT code (144 atoms): 29 s on one H100.", "HSE06 relaxation and single point, in our DFT code (144 atoms): 22 s on one H100.", "single points in HSE06, DD-PBE0, HISS, with the search for lower states, in our DFT code (144 atoms): 5,576 s on 32 vCPUs (Intel Xeon)."]}